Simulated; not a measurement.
{"series": "Adsorption of the radicals CH3, NH2, OH and F on fluorinated α-Al₂O₃(0001), with 15.3 bridging F per nm²", "what_changes": "the element", "about": "These values are gathered from the members' own records, and the series may have further members that aren't given here. A pair of members is compared in the methods that have both. The methods disagree on it if two put it in opposite orders, each by more than any stated margin, and it's otherwise too close to tell if one is within that margin. Signs are counted likewise. A percentage is null where the mean size is within the margin. Agreement between methods doesn't show that they're right.", "quantities": [{"quantity": "adsorption energy, in eV", "methods_and_checks": ["Plane-wave PAW DFT, with one adsorbate in a periodic slab's cell. A learned potential proposed the poses, r²SCAN+rVV10 relaxed the best, and the other functionals took its lowest structure, which they relaxed again on metals and left as it was elsewhere, so another form may be lower in them. Each value is for the lowest structure found in which the adsorbate stays whole, counted from the clean slab and the free adsorbate, and is negative for binding. A member that reacted in every start, or in effect in its lowest structure, is missing. Reactions weren't searched for and no barrier was calculated, so a member with no remark on a lower product may be only metastable too. Members can also differ in their cell, as each one's coverage shows, and unlike surfaces in their slab's thickness and in how fully they're ended."], "members": [{"member": "CH3", "note": "0.7 per nm²; no bond to the surface; its class is unchecked against measurements", "r²SCAN+rVV10": -0.11, "rev-vdW-DF2": -0.1, "RPBE-D3": -0.12, "HSE06-D3": -0.13, "ωB97M-V": -0.11}, {"member": "NH2", "note": "0.7 per nm²; no bond to the surface; its class is unchecked against measurements", "r²SCAN+rVV10": -0.14, "rev-vdW-DF2": -0.12, "RPBE-D3": -0.11, "HSE06-D3": -0.13, "ωB97M-V": -0.14}, {"member": "OH", "note": "0.7 per nm²; no bond to the surface; its class is unchecked against measurements", "r²SCAN+rVV10": -0.15, "rev-vdW-DF2": -0.11, "RPBE-D3": -0.13, "HSE06-D3": -0.12, "ωB97M-V": -0.12}, {"member": "F", "note": "0.7 per nm²; F bonded to the surface's Al at 1.62 Å, with 3 Al–O bonds of the slab opened; its class is unchecked against measurements; its own record has a doubt", "r²SCAN+rVV10": -0.91, "rev-vdW-DF2": -1.51, "RPBE-D3": -1.38, "HSE06-D3": -0.16}], "agreement": {"margin": 0.05, "all methods": {"on_each_member's_sign": {"agree": 4, "disagree": 0}, "on_each_pair's_order": {"agree": 0, "disagree": 0, "too_close_to_tell": 6}}, "rev-vdW-DF2 against r²SCAN+rVV10": {"on_each_member's_sign": {"agree": 4, "disagree": 0}, "on_each_pair's_order": {"agree": 3, "disagree": 0, "too_close_to_tell": 3}, "mean_difference": -0.133, "mean_absolute_difference_as_percent_of_the_mean_size": 51.1, "mean_absolute_difference_in_changes_between_members_as_percent_of_their_mean_size": 80.1}, "RPBE-D3 against r²SCAN+rVV10": {"on_each_member's_sign": {"agree": 4, "disagree": 0}, "on_each_pair's_order": {"agree": 3, "disagree": 0, "too_close_to_tell": 3}, "mean_difference": -0.107, "mean_absolute_difference_as_percent_of_the_mean_size": 40.5, "mean_absolute_difference_in_changes_between_members_as_percent_of_their_mean_size": 63.5}, "HSE06-D3 against r²SCAN+rVV10": {"on_each_member's_sign": {"agree": 4, "disagree": 0}, "on_each_pair's_order": {"agree": 0, "disagree": 0, "too_close_to_tell": 6}, "mean_difference": 0.193, "mean_absolute_difference_as_percent_of_the_mean_size": 61.8, "mean_absolute_difference_in_changes_between_members_as_percent_of_their_mean_size": 96.7}, "ωB97M-V against r²SCAN+rVV10": {"on_each_member's_sign": {"agree": 3, "disagree": 0}, "on_each_pair's_order": {"agree": 0, "disagree": 0, "too_close_to_tell": 3}, "mean_difference": 0.01, "mean_absolute_difference_as_percent_of_the_mean_size": 7.5, "mean_absolute_difference_in_changes_between_members_as_percent_of_their_mean_size": null}}}]}